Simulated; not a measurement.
{"material": "Pm-3m SrTl(110) on I4/mmm Bi₂O₂Se(103)", "family": "metals on semiconductors and insulators", "design": {"substrate": "Bi2O2Se", "film": "SrTl", "fit": 1}, "method": "One abrupt interface between two stoichiometric slabs in vacuum, at 0 K, with the film strained to the substrate. Indices are on the axes of each space group's standard setting. Each crystal was relaxed beforehand in r²SCAN+rVV10 in VASP. The learned potential PET-MAD ranked its faces and endings, and with D3 chose the arrangement, and but for magnetic metals and some other magnets set the film's thinning and inner displacements and each slab's far face, which DFT holds as they are. r²SCAN+rVV10 in our DFT code (PAW, 480 eV, dipole correction) relaxed up to 6 Å on each side of the interface, and the same atoms of each slab alone, for up to three pairs of endings. The values are those of the pair with the highest work of separation less the cost of its two cuts, which is the potential's less what the bare slabs gain in DFT. Band edges are those of the unstrained bulk crystals in HSE06, plus any spin–orbit shift, lined up by the atoms' potentials in each slab's middle, and followed to the interface along any field there. The spin–orbit shifts of Bi₂O₂Se are HSE06's own, on that build. They're how far the whole zone's edges move, against the mean potential, when the coupling is turned on.", "check_against_measurements": {"summary": "The barriers were compared with published measurements on 249 pairs, whatever face was measured and with a pair's two barriers related by its measured gap, and were 0.45 eV off for electrons and 0.53 for holes (root mean square), with the largest misses on wide gaps. Their differences between two substrates under one metal beat predicting none, though for electrons only narrowly without the gaps of over 5 eV, but those between two metals on one substrate didn't: they were 0.44 eV off against 0.38, though 70% of those measured at 0.2 eV or more had the right sign. The works were compared with those of 62 pairs, mostly from liquid drops on ceramics or glass and then raised by 28% (the median by which the solid metals' calculated surface energies exceed their liquids' measured surface tensions), and were 0.76 J/m² too high on average, most of all on nitrides, SiC and diamond, and their differences were worse than predicting none (1.04 against 0.54 J/m²). The dipole is unchecked. Where two metals' barriers were calculated to differ by 0.65 eV or more, the measured difference was typically a third of that, so a ranking of metals is the calculation's, and may not hold in real contacts. The 25 electron barriers that were calculated at 0.6 eV or less, with 1.5 eV or more for holes, were 0.5 eV too low on average. About a fifth of the library was added after this comparison: most of its magnets, ordered alloys and semimetals, every crystal of over 24 atoms, and those with Pr, Nd or a noble gas. Eleven electron barriers with those metals, seven of them Cr's, were then 0.77 eV off, or 0.43 without Cr on BN, which was 2.2 eV too low. Three more were stopped unfinished.", "properties": {"electron barrier": {"bar": "missed, with an error in a change of substrate of 0.63 eV, against a bar of 0.40 and 1.31 for predicting no change", "least_change_taken_as_resolved": "0.65 eV"}, "hole barrier": {"bar": "missed, with an error in a change of substrate of 0.80 eV, against a bar of 0.40 and 1.71 for predicting no change", "least_change_taken_as_resolved": "0.8 eV"}}, "failed": {"a barrier's change between two metals on one substrate": "an error of 0.44 eV, against a bar of 0.40 and 0.38 for predicting no change", "work of separation": "an error in a change of 1.04 J/m², against a bar of 0.45 and 0.54 for predicting no change"}}, "known_limit": "Against measurements of liquid metals on crystals with a gap, this method's works of separation did worse than predicting no change. They are those of ideal, clean faces, and can be many times the measured ones, above all on diamond, SiC and nitrides. Our DFT code often warns that a k-mesh, which is shifted off Γ, lacks the crystal's symmetry. For 107 bulk crystals with that warning, the HSE06 gaps were within 0.1 eV of VASP's. Its effect on the slabs is untested.", "warnings": ["Nothing tests how far the two crystals would react in time, or whether this interface could be grown. Other faces, endings or oxygen contents can give very different values."], "caution": "Some of these results are doubtful; see the notes after them.", "substrate": {"formula": "Bi2O2Se", "space_group": "I4/mmm", "lattice_lengths_A": [3.884, 3.884, 12.224], "face": "(103)", "cells_in_the_ending": 1, "outer_planes_before_relaxing": "O, BiSe at 0.6 Å, Bi at 0.9 Å, O at 1.4 Å", "on_the_relaxed_bare_face": "each element's outermost atom lies at a depth of 0.0 Å for O, 0.6 Å for Bi and 0.8 Å for Se", "hse06_gap_eV": 0.86, "r2scan_rvv10_gap_without_spin_orbit_coupling_eV": 0.85, "spin_orbit_coupling_included": true, "bare_ionisation_energy_eV": 5.48, "bare_electron_affinity_eV": 4.62}, "film": {"formula": "SrTl", "space_group": "Pm-3m", "lattice_lengths_A": [4.033, 4.033, 4.033], "face": "(110)", "cells_in_the_ending": 1, "outer_planes_before_relaxing": "SrTl, SrTl at 2.9 Å", "on_the_relaxed_bare_face": "each element's outermost atom lies at a depth of 0.0 Å for Sr and 0.2 Å for Tl", "note": "The lattice lengths are the unstrained crystal's, and the bare levels the strained film's.", "bare_work_function_eV": 3.1}, "fit": "3 cells of SrTl(110) on 2 of Bi₂O₂Se(103), with [001] along [010], in 65.6 Å² and 110 atoms; the film is strained by −1.3% and −3.7% in the plane and +1.7% along its normal", "values": {"electron_barrier_eV": null, "hole_barrier_eV": null, "work_of_separation_J_per_m2": 1.45, "shortest_distance_across_A": 2.38, "interface_dipole_eV": null}, "standard_errors": {"electron_barrier_eV": null, "hole_barrier_eV": null, "interface_dipole_eV": null}, "definitions": {"electron_barrier_eV": "The substrate's conduction edge less the Fermi level.", "hole_barrier_eV": "The Fermi level less the substrate's valence edge.", "work_of_separation_J_per_m2": "The energy to part the interface into two relaxed slabs, with the film still strained.", "shortest_distance_across_A": "The shortest distance between an atom of the substrate and one of the film.", "interface_dipole_eV": "How far joining raises the film's levels against the substrate's, from where a common vacuum level puts them.", "standard_errors": "Rough allowances for tied endings, a field in a slab, charge in r²SCAN's bands or a semimetal's gap on the k-mesh. They aren't statistical, and leave out the method's own error."}, "search": ["the learned potential PET-MAD, with D3's dispersion, relaxed 32 placings, and has a work of separation of 1.47 J/m² for this one", "Bi₂O₂Se ends, before relaxing and in one cell of its face, in O, BiSe at 0.6 Å, Bi at 0.9 Å, O at 1.4 Å", "SrTl ends, before relaxing and in one cell of its face, in SrTl, SrTl at 2.9 Å"], "other_endings": [], "bonding": "shortest distance across 2.38 Å (Sr–O, the film's atom first); contacts within 1.17 times their covalent radii and 0.7 Å of both atoms' shortest: Sr–O 4.6 per nm² at 2.38–2.39 Å, Tl–Se 3.0 per nm² at 2.85 Å, Sr–Se 3.0 per nm² at 3.12 Å, Tl–Bi 1.5 per nm² at 3.19 Å, Sr–Bi 4.6 per nm² at 3.55–3.77 Å", "structure": {"cell_A": [[3.884, 0.0, 0.0], [0.0, 16.889, 0.0], [0.0, 0.0, 50.4]], "symbols": "O Bi Se Bi O O Bi Se Bi O O Bi Se Bi O O Bi Se Bi O O Bi Se Bi O O Bi Se Bi O O Bi Se Bi O O Bi Se Bi O O Bi Se Bi O O Bi Se Bi O O Bi Se Bi O O Bi Se Bi O O Bi Se Bi O O Bi Se Bi O O Bi Se Bi O O Bi Se Bi O Sr Tl Sr Tl Sr Tl Sr Tl Sr Tl Sr Tl Sr Tl Sr Tl Sr Tl Sr Tl Sr Tl Sr Tl Sr Tl Sr Tl Sr Tl", "substrate_atoms": 80, "positions_from_the_learned_potential_A": [[1.91, 6.69, 7.5], [1.92, 4.45, 8.03], [3.87, 1.99, 8.29], [3.8, 7.52, 8.33], [3.86, 5.38, 8.84], [1.93, 4.14, 10.22], [1.94, 1.85, 10.63], [1.97, 7.63, 10.86], [3.87, 4.98, 11.18], [3.88, 2.8, 11.65], [1.94, 1.41, 13.01], [3.88, 7.6, 13.54], [1.94, 4.96, 13.71], [3.88, 2.32, 13.88], [3.88, 0.07, 14.42], [3.88, 7.17, 15.82], [3.88, 4.92, 16.36], [1.94, 2.28, 16.52], [1.94, 8.08, 16.69], [1.94, 5.83, 17.23], [3.88, 4.49, 18.63], [3.88, 2.24, 19.17], [3.88, 8.04, 19.34], [1.94, 5.4, 19.5], [1.94, 3.15, 20.04], [3.88, 1.81, 21.44], [1.94, 8.0, 21.98], [3.88, 5.36, 22.15], [1.94, 2.72, 22.31], [1.94, 0.47, 22.85], [1.94, 7.56, 24.26], [1.94, 5.18, 24.89], [0.0, 2.53, 24.95], [1.94, 0.29, 25.13], [0.0, 6.18, 25.43], [1.95, 5.42, 27.12], [0.0, 2.51, 28.64], [0.0, 16.56, 27.95], [0.0, 6.33, 27.81], [0.0, 4.96, 29.41], [3.86, 15.13, 7.5], [3.86, 12.89, 8.03], [1.93, 10.44, 8.29], [1.86, 15.97, 8.33], [1.92, 13.82, 8.84], [3.88, 12.58, 10.22], [3.88, 10.29, 10.63], [0.03, 16.08, 10.86], [1.93, 13.43, 11.18], [1.93, 11.24, 11.65], [3.88, 9.85, 13.01], [1.94, 16.04, 13.54], [3.88, 13.4, 13.71], [1.94, 10.76, 13.88], [1.94, 8.51, 14.42], [1.94, 15.61, 15.82], [1.94, 13.36, 16.36], [3.88, 10.72, 16.52], [3.88, 16.53, 16.69], [3.88, 14.27, 17.23], [1.94, 12.93, 18.63], [1.94, 10.68, 19.17], [1.94, 16.49, 19.34], [3.88, 13.85, 19.5], [3.88, 11.59, 20.04], [1.94, 10.25, 21.44], [3.88, 16.44, 21.98], [1.94, 13.81, 22.15], [3.88, 11.17, 22.31], [3.88, 8.91, 22.85], [0.0, 16.06, 24.29], [0.0, 13.92, 24.72], [1.94, 10.99, 25.11], [3.88, 8.38, 24.99], [1.94, 14.6, 25.73], [0.0, 13.16, 27.07], [0.02, 11.03, 27.38], [1.94, 8.25, 29.53], [1.95, 14.08, 27.92], [1.95, 11.76, 28.45], [1.95, 5.23, 42.9], [0.0, 2.42, 42.65], [1.94, 2.4, 39.82], [0.01, 5.21, 40.03], [1.95, 5.21, 36.99], [0.0, 2.4, 36.99], [1.95, 2.3, 34.27], [0.01, 5.13, 33.93], [1.94, 5.07, 30.78], [0.01, 2.28, 31.69], [1.95, 16.49, 42.9], [0.0, 13.68, 42.65], [1.94, 13.65, 39.82], [0.01, 16.47, 40.03], [1.95, 16.47, 36.99], [0.0, 13.65, 36.99], [1.95, 13.71, 34.15], [0.01, 16.42, 33.48], [1.95, 16.68, 30.33], [0.01, 13.9, 31.34], [1.95, 10.86, 42.9], [0.0, 8.05, 42.65], [1.94, 8.03, 39.82], [0.01, 10.84, 40.03], [1.95, 10.84, 36.99], [0.0, 8.03, 36.99], [1.95, 8.02, 34.24], [0.01, 10.91, 33.75], [1.95, 11.12, 30.76], [0.0, 8.09, 31.64]], "relaxed_positions_A": [[1.91, 6.69, 7.5], [1.92, 4.45, 8.03], [3.87, 1.99, 8.29], [3.8, 7.52, 8.33], [3.86, 5.38, 8.84], [1.93, 4.14, 10.22], [1.94, 1.85, 10.63], [1.97, 7.63, 10.86], [3.87, 4.98, 11.18], [3.88, 2.8, 11.65], [1.94, 1.41, 13.01], [3.88, 7.6, 13.54], [1.94, 4.96, 13.71], [3.88, 2.32, 13.88], [3.88, 0.07, 14.42], [3.88, 7.17, 15.82], [3.88, 4.92, 16.36], [1.94, 2.28, 16.52], [1.94, 8.08, 16.69], [1.94, 5.83, 17.23], [3.88, 4.49, 18.63], [3.88, 2.24, 19.17], [3.88, 8.04, 19.34], [1.94, 5.4, 19.5], [1.94, 3.15, 20.04], [3.88, 1.81, 21.44], [1.94, 8.0, 21.98], [3.88, 5.36, 22.15], [1.94, 2.72, 22.31], [1.94, 0.47, 22.85], [1.94, 7.57, 24.23], [1.94, 5.14, 24.93], [-0.0, 2.64, 24.89], [1.94, 0.16, 25.16], [0.0, 6.18, 25.46], [1.94, 5.41, 27.16], [0.0, 2.58, 28.46], [0.0, 16.68, 27.96], [0.0, 6.35, 27.83], [0.0, 4.96, 29.4], [3.86, 15.13, 7.5], [3.86, 12.89, 8.03], [1.93, 10.44, 8.29], [1.86, 15.97, 8.33], [1.92, 13.82, 8.84], [3.88, 12.58, 10.22], [3.88, 10.29, 10.63], [0.03, 16.08, 10.86], [1.93, 13.43, 11.18], [1.93, 11.24, 11.65], [3.88, 9.85, 13.01], [1.94, 16.04, 13.54], [3.88, 13.4, 13.71], [1.94, 10.76, 13.88], [1.94, 8.51, 14.42], [1.94, 15.61, 15.82], [1.94, 13.36, 16.36], [3.88, 10.72, 16.52], [3.88, 16.53, 16.69], [3.88, 14.27, 17.23], [1.94, 12.93, 18.63], [1.94, 10.68, 19.17], [1.94, 16.49, 19.34], [3.88, 13.85, 19.5], [3.88, 11.59, 20.04], [1.94, 10.25, 21.44], [3.88, 16.44, 21.98], [1.94, 13.81, 22.15], [3.88, 11.17, 22.31], [3.88, 8.91, 22.85], [-0.0, 16.1, 24.29], [-0.0, 13.94, 24.89], [1.94, 11.01, 25.12], [3.88, 8.38, 24.98], [1.94, 14.76, 25.68], [-0.0, 13.17, 27.11], [-0.0, 11.07, 27.4], [1.94, 8.28, 29.53], [1.94, 14.02, 28.3], [1.94, 11.73, 28.54], [1.94, 5.26, 42.87], [0.0, 2.45, 42.61], [1.94, 2.43, 39.79], [0.01, 5.24, 40.0], [1.95, 5.24, 36.96], [0.0, 2.43, 36.96], [1.94, 2.34, 34.22], [0.0, 5.19, 33.86], [1.94, 5.12, 30.78], [0.0, 2.4, 31.65], [1.94, 16.52, 42.87], [0.0, 13.71, 42.61], [1.94, 13.69, 39.79], [0.01, 16.5, 40.0], [1.95, 16.5, 36.96], [0.0, 13.69, 36.96], [1.95, 13.77, 34.04], [0.0, 16.5, 33.48], [1.94, 16.88, 30.4], [0.0, 13.96, 31.17], [1.94, 10.89, 42.87], [0.0, 8.08, 42.61], [1.94, 8.06, 39.79], [0.01, 10.87, 40.0], [1.95, 10.87, 36.96], [0.0, 8.06, 36.96], [1.94, 8.03, 34.23], [0.0, 10.91, 33.83], [1.94, 11.14, 30.85], [0.0, 8.14, 31.61]], "largest_force_eV_per_A": 0.076}, "notes_on_the_results": {"warnings": ["The Fermi level has reached r²SCAN's own conduction band, whose carriers hold it back, so the barriers are less sure. The edges are read just behind the relaxed atoms.", "The joined cell has rearranged, moving an atom of Bi in Bi₂O₂Se by 2.1 Å, and another search could end elsewhere.", "The crystals have begun to react or mix, and the values include that. These atoms have lost at least half of their shortest bonds to their own crystal, and are bonded to the other: 1 Bi of Bi₂O₂Se (from O to Tl).", "The comparison with measurements had no search of the whole zone, and took every spin–orbit shift from r²SCAN, so it doesn't test how the edges of Bi₂O₂Se are found here."], "why_null": "Values of electron_barrier_eV, hole_barrier_eV and interface_dipole_eV that aren't known to be sound are left out."}, "run_times": ["structure search with the learned potential PET-MAD and D3 (110 atoms): 430 s on 16 vCPUs (AMD EPYC).", "r²SCAN+rVV10 potentials and edges of a bulk crystal in our DFT code (5 atoms): 5 s on 16 vCPUs (AMD EPYC).", "HSE06 band edges of a bulk crystal in our DFT code (5 atoms): 6 s on 16 vCPUs (AMD EPYC).", "r²SCAN+rVV10 relaxation of a slab in our DFT code, 3 runs (30 to 110 atoms): 21 to 552 s each on 16 vCPUs (AMD EPYC).", "r²SCAN+rVV10 single point of a slab in our DFT code, 3 runs (30 to 110 atoms): 21 to 206 s each on 16 vCPUs (AMD EPYC).", "HSE06 band edges of Bi₂O₂Se, at listed points and over the zone, in our DFT code (5 atoms): 14 s on 16 vCPUs (AMD EPYC).", "HSE06 band edges of Bi₂O₂Se over the zone, without and with spin–orbit coupling, each started from r²SCAN, in our DFT code (5 atoms): 34 s on 16 vCPUs (Intel Xeon)."]}